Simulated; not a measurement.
{"reaction": "VCl4 + SiH4 → V(SiH3)Cl3 + HCl", "what": "Silylation in the gas: the SiH3 of SiH4 takes the place of Cl on V, and that leaves with its H.", "about": "One reaction of two uncharged molecules in the gas. The first is a precursor for atomic layer or chemical vapour deposition, a fragment of one or the product of its earlier exchanges, and the other a co-reactant, etchant, by-product or radical that it may meet. Such reactions run where doses overlap, and are only analogues of those on a surface. The reaction was listed by rule, so the same pair may react faster in another way, and its molecules may never have been made. Each is taken as a monomer, though some, such as BH3 and many of Al's, dimerise. Formulas show which atoms are joined, and no multiple bonds.", "method": {"program": "PySCF 2.15.1, in Gaussian basis sets with density fitting. Elements beyond Kr have scalar-relativistic core potentials, and lighter ones no relativity.", "search": "The learned potential OrbMol-v2 searched each molecule's shapes, conformers and spins. It sought the path from random guesses with the bonds half made, and by drawing the free molecules together, and followed each saddle down on both sides. Isomers of one complex are taken to interconvert freely.", "structures": "The lowest few forms of each molecule and the lowest path's saddles were relaxed in ωB97X-D3(BJ), in def2-TZVP with def2-SVP on C and H. So were that path's intermediates, and the reactants' complex and the deepest one where the potential binds them by over 34 kJ/mol, in one whole spin. That functional also gave the harmonic vibrations (by finite differences), the dipoles, the Mayer bond orders and the Hirshfeld charges, whose free atoms are spherical, spin-restricted Hartree–Fock ones.", "energies": "Single points on those structures in def2-TZVPD, with no counterpoise correction. ωB97M-V is the main method, and each molecule has the spin that is lowest in it. Open shells are unrestricted, and so is a singlet saddle, pair's complex or molecule with a partly filled d shell, where ωB97X-D3(BJ) finds that lower. Those states were tested for stability only in that functional, from which the others start. The d⁰ molecules of Cr, Ru and Os were tested too, unless a doubt says otherwise, but are taken as open shells only where all four functionals prefer that by 8 kJ/mol or more, since exact exchange favours it. Other singlet molecules are restricted and untested. r²SCAN has no exact exchange, and usually puts barriers too low. Spin–orbit coupling is left out, but for the levels of free O, OH and halogen atoms, which are from separate first-order PBE0 runs in our DFT code.", "CCSD(T)": "On restricted Hartree–Fock orbitals with a frozen core, in def2-TZVPP, plus MP2's change on going to def2-QZVPP. It isn't extrapolated to a complete basis. Transition metals' outer s and p shells, and the d shells of Ga to Br and In to I, are correlated in these valence bases with no counterpoise correction, which overbinds their saddles and complexes (by up to 26 kJ/mol, or 39%, in a few tests in MP2).", "thermal_terms": "Ideal gases at 1 bar, of rigid rotors with unscaled harmonic vibrations, each in one conformer. The entropy of modes under about 100 cm⁻¹ is damped by Grimme's formula. All the methods share these terms.", "rates": "Transition-state theory from the free reactants over each saddle, with Eckart's tunnelling. That is in series with their meeting, as hard spheres 5 Å across, and with the products' parting, by detailed balance with such a meeting (or for a single product, with its falling apart at kT/h). They're forward rates, in the limit of high pressure, with any complex in a steady state. An error of 10 kJ/mol changes one eightfold at 300 °C. The shared entropies' error can be tenfold too, and isn't in the spread."}, "known_errors": ["Against measurements on small molecules, ωB97M-V missed three of our five marks. Its reaction enthalpies are off by 7 kJ/mol on average (8%) in 27 cases with no transition metal, which passed, and by 20 (24%) in 14 with one, which missed. Its 16 rates of abstraction are off threefold on average, which passed. Its 12 other rates are off twentyfold, and their changes between like cases by 106%, which missed. The worst are its only two of transition metals: Ti(NMe2)4 with NH3 is ten million times too slow, for no known reason, and Fe(CO)4 with H2, which changes spin, 20,000 times too fast. Its 20 activation energies are off by 7 kJ/mol (42%), which missed. In that order CCSD(T), which lacks that Ti case, is off by 6%, 16%, elevenfold, eightfold and 21%. Four more cases have no calculated rate. Nearly all the rates are of silanes and germanes, and none is of Mo, W, Ru, Rh or Ir, nor of an exchange between centres, a silylation, an addition to an oxo or a transfer of O.", "In 47 random cases with a rate, most of them small, a separate search from other random starts gave one over ten times higher in 1 (2%), by 300,000 times, and over ten times lower in 2.", "DFT refines only the potential's lowest saddle for a stage, unless that fails. "], "molecules": {"VCl4": {"spin": "doublet", "reacting_bonds": ["V–Cl 2.12 Å, order 1.20"], "charges_e": ["V +0.34"], "dipole_D": 0.0, "symmetry_number": 12}, "SiH4": {"spin": "singlet", "reacting_bonds": ["H–Si 1.48 Å, order 0.96"], "dipole_D": 0.0, "symmetry_number": 12}, "V(SiH3)Cl3": {"spin": "doublet", "reacting_bonds": ["V–Si 2.44 Å, order 0.93"], "charges_e": ["V +0.27"], "dipole_D": 0.92, "symmetry_number": 3}, "HCl": {"spin": "singlet", "reacting_bonds": ["H–Cl 1.28 Å, order 0.99"], "dipole_D": 1.26, "symmetry_number": 1}}, "reaction_enthalpy_at_298_K_kJ_mol": {"ωB97M-V": 92.5, "PW6B95-D3(BJ)": 103.7, "PBE0-D3(BJ)": 101.3, "r²SCAN-D4": 125.4, "CCSD(T)": 101.6, "range": "32.9 kJ/mol, 31% of their mean size", "signs": "agree"}, "of_which_zero_point_kJ_mol": -3.3, "reaction_entropy_at_298_K_J_mol_K": 21.8, "ωB97M-V_reaction_free_energy_at_1_bar_kJ_mol": {"100 °C": 84.7, "200 °C": 82.9, "300 °C": 80.9, "400 °C": 78.9}, "paths": [{"whole_spin": "doublet", "tries": 192, "path": "The lowest found. A lower one may exist.", "stages": [{"saddle_between": "the reactants' complex and the products' complex, by descents in DFT", "imaginary_mode_cm-1": "629i", "enthalpy_over_the_free_reactants_at_298_K_kJ_mol": {"ωB97M-V": 155.2, "PW6B95-D3(BJ)": 150.0, "PBE0-D3(BJ)": 137.3, "r²SCAN-D4": 148.4, "CCSD(T)": 158.6, "range": "21.3 kJ/mol, 14% of their mean size", "signs": "agree"}, "of_which_zero_point_kJ_mol": -2.3, "entropy_at_298_K_J_mol_K": -126.0, "parting": ["V–Cl 2.42 Å, order 0.67", "H–Si 1.87 Å, order 0.22"], "forming": ["V–Si 2.67 Å, order 0.66", "H–Cl 1.48 Å, order 0.49"], "other_bonds_between_the_two": ["V–H 1.88 Å, order 0.20", "Cl–Si 2.78 Å, order 0.17"], "charge_on_the_first_reactants_atoms_e": -0.14, "spin_on_them": 1.12, "structure_Å": "V 0.00 0.00 0.00; Cl 0.03 0.51 -2.08; Cl 2.03 -0.71 0.36; Cl -2.39 -0.36 -0.04; Cl -0.19 1.63 1.37; Si -0.01 -2.54 0.84; H -1.36 -3.18 0.96; H 0.59 -2.48 2.18; H 0.75 -3.27 -0.20; H -1.31 -1.30 0.34"}]}], "rates": {"°C": [100, 200, 300, 400], "log10_rate_constant_cm3_per_molecule_and_s": {"ωB97M-V": [-34.6, -29.9, -26.7, -24.5], "PW6B95-D3(BJ)": [-33.9, -29.3, -26.2, -24.1], "PBE0-D3(BJ)": [-32.1, -27.9, -25.1, -23.1], "r²SCAN-D4": [-33.7, -29.1, -26.1, -23.9], "CCSD(T)": [-35.1, -30.2, -27.0, -24.7], "range": [3.0, 2.3, 1.9, 1.6]}, "ωB97M-V_log10_chance_per_collision": [-25.2, -20.5, -17.4, -15.2], "ωB97M-V_limited_at_300_°C_by": "a saddle", "ωB97M-V_tunnelling_factor_at_the_highest_saddle": [1.3, 1.2, 1.1, 1.1]}, "run_times": ["search over shapes, conformers and spins, with the learned potential OrbMol-v2, 4 runs (2 to 8 atoms): 10 to 19 s each on 4 vCPUs (AMD EPYC, Intel Xeon).", "ωB97X-D3(BJ) relaxations and vibrations, and single points in four functionals, in PySCF, 2 runs (5 to 8 atoms): 1,473 to 2,372 s each on 16 vCPUs (AMD EPYC, Intel Xeon).", "ωB97X-D3(BJ) relaxations and vibrations, and single points in four functionals, in PySCF, 2 runs (2 to 5 atoms): 8 to 24 s each on 4 vCPUs (AMD EPYC).", "search for a reaction's path, with the learned potential OrbMol-v2, 2 runs (10 atoms): 149 to 458 s each on 16 vCPUs (AMD EPYC, Intel Xeon).", "ωB97X-D3(BJ) saddle search and vibrations, and single points in four functionals, in PySCF (10 atoms): 7,686 s on 8 vCPUs (Intel Xeon).", "CCSD(T) in a triple-zeta basis, and MP2 in that and a quadruple-zeta one, in PySCF (10 atoms): 9,259 s on 32 vCPUs (AMD EPYC).", "CCSD(T) in a triple-zeta basis, and MP2 in that and a quadruple-zeta one, in PySCF, 2 runs (5 to 8 atoms): 1,259 to 2,469 s each on 16 vCPUs (AMD EPYC, Intel Xeon).", "CCSD(T) in a triple-zeta basis, and MP2 in that and a quadruple-zeta one, in PySCF, 2 runs (2 to 5 atoms): 4 to 38 s each on 4 vCPUs (AMD EPYC)."]}